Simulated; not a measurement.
{"material": "P4₂/mnm GeO₂(100) on I-42d SiO₂(110)", "family": "junctions of semiconductors and insulators", "design": {"substrate": "SiO2 I-42d", "film": "GeO2", "fit": 1}, "method": "One abrupt interface between two stoichiometric slabs in vacuum, at 0 K, with the film strained to the substrate. Indices are on the axes of each space group's standard setting. Each crystal was relaxed beforehand in r²SCAN+rVV10 in VASP. The learned potential PET-MAD ranked its faces and endings, and with D3 chose the arrangement, and but for magnetic metals and some other magnets set the film's thinning and inner displacements and each slab's far face, which DFT holds as they are. r²SCAN+rVV10 in our DFT code (PAW, 480 eV, dipole correction) relaxed up to 6 Å on each side of the interface, and the same atoms of each slab alone, for up to three pairs of endings. The values are those of the pair with the highest work of separation less the cost of its two cuts, which is the potential's less what the bare slabs gain in DFT. Band edges are those of the unstrained bulk crystals in HSE06, plus any spin–orbit shift from r²SCAN in VASP, lined up by the atoms' potentials in each slab's middle, and followed to the interface along any field there.", "check_against_measurements": {"summary": "The valence offsets were compared with published measurements on 103 pairs, whatever face was measured, and the conduction offsets on 40, many of them derived from measured gaps. They were 0.91 and 0.93 eV off (root mean square). Half of the valence offsets were within 0.38 eV, but 19 missed by over 1 eV, and the worst by 3.9 eV. Sorted afterwards, those with a face that is said to be made neutral by a partly filled plane, or with a warning of a field, did no better than predicting no change, and those with a gap of over 6 eV were about 1.2 eV off. The work and the dipole are unchecked. About a fifth of the library was added after this comparison: most of its magnets, ordered alloys and semimetals, every crystal of over 24 atoms, and those with Pr, Nd or a noble gas.", "properties": {"valence offset": {"bar": "missed, with a mean error in a change of 0.92 eV, against a bar of 0.35 and 1.76 for predicting no change", "least_change_taken_as_resolved": "0.95 eV"}, "conduction offset": {"bar": "missed, with a mean error in a change of 0.70 eV, against a bar of 0.35 and 1.42 for predicting no change", "least_change_taken_as_resolved": "0.95 eV"}}}, "known_limit": "Our DFT code often warns that a k-mesh, which is shifted off Γ, lacks the crystal's symmetry. For 107 bulk crystals with that warning, the HSE06 gaps were within 0.1 eV of VASP's. Its effect on the slabs is untested.", "warnings": ["Nothing tests how far the two crystals would react in time, or whether this interface could be grown. Other faces, endings or oxygen contents can give very different values."], "caution": "Some of these results are doubtful; see the notes after them.", "substrate": {"formula": "SiO2", "space_group": "I-42d", "lattice_lengths_A": [4.886, 4.886, 7.298], "face": "(110)", "cells_in_the_ending": 1, "outer_planes_before_relaxing": "O, Si at 0.5 Å, O at 1.0 Å, O at 1.7 Å", "on_the_relaxed_bare_face": "each element's outermost atom lies at a depth of 0.0 Å for O and 1.1 Å for Si", "hse06_gap_eV": 7.83, "r2scan_rvv10_gap_without_spin_orbit_coupling_eV": 6.53, "spin_orbit_coupling_included": false, "bare_ionisation_energy_eV": 9.79, "bare_electron_affinity_eV": 1.96}, "film": {"formula": "GeO2", "space_group": "P4_2/mnm", "lattice_lengths_A": [4.4, 4.4, 2.875], "face": "(100)", "cells_in_the_ending": 1, "outer_planes_before_relaxing": "O, Ge at 0.9 Å, O at 1.7 Å, O at 2.2 Å", "on_the_relaxed_bare_face": "each element's outermost atom lies at a depth of 0.0 Å for O and 1.0 Å for Ge", "note": "The lattice lengths are the unstrained crystal's, and the bare levels the strained film's.", "hse06_gap_eV": 3.75, "r2scan_rvv10_gap_without_spin_orbit_coupling_eV": 2.51, "spin_orbit_coupling_included": true, "bare_ionisation_energy_eV": 9.36, "bare_electron_affinity_eV": 5.61}, "fit": "4 cells of GeO₂(100) on 2 of SiO₂(110), with [011] along [1-11], in 50.4 Å² and 162 atoms; the film is strained by +4.8% and −4.9% in the plane and +0.6% along its normal", "values": {"valence_offset_eV": 0.48, "conduction_offset_eV": -3.6, "work_of_separation_J_per_m2": 0.8, "shortest_distance_across_A": 1.66, "interface_dipole_eV": 0.05, "alignment": "straddling (type I), with the lower conduction edge in GeO₂ and the higher valence edge in GeO₂"}, "standard_errors": {}, "definitions": {"valence_offset_eV": "The film's valence edge less the substrate's.", "conduction_offset_eV": "The film's conduction edge less the substrate's.", "work_of_separation_J_per_m2": "The energy to part the interface into two relaxed slabs, with the film still strained.", "shortest_distance_across_A": "The shortest distance between an atom of the substrate and one of the film.", "interface_dipole_eV": "How far joining raises the film's levels against the substrate's, from where a common vacuum level puts them."}, "search": ["the learned potential PET-MAD, with D3's dispersion, relaxed 32 placings, and has a work of separation of 0.78 J/m² for this one", "SiO₂ ends, before relaxing and in one cell of its face, in O, Si at 0.5 Å, O at 1.0 Å, O at 1.7 Å", "GeO₂ ends, before relaxing and in one cell of its face, in O, Ge at 0.9 Å, O at 1.7 Å, O at 2.2 Å"], "other_endings": [], "bonding": "shortest distance across 1.66 Å (O–Si, the film's atom first); contacts within 1.17 times their covalent radii and 0.7 Å of both atoms' shortest: O–Si 2.0 per nm² at 1.66 Å, Ge–O 2.0 per nm² at 1.74 Å", "structure": {"cell_A": [[5.025, 0.0, 0.0], [-0.55, 10.035, 0.0], [0.0, 0.0, 50.4]], "symbols": "O Si O O Si O O Si O O Si O O Si O O Si O O Si O O Si O O Si O O Si O O Si O O Si O O Si O O Si O O Si O O Si O O Si O O Si O O Si O O Si O O Si O O Si O O Ge O O Ge O O Ge O O Ge O O Ge O O Ge O O Ge O O Ge O O Ge O O Ge O O Ge O O Ge O O Ge O O Ge O O Ge O O Ge O O Ge O O Ge O O Ge O O Ge O O Ge O O Ge O O Ge O O Ge O O Ge O O Ge O O Ge O O Ge O O Ge O O Ge O O Ge O O Ge O", "substrate_atoms": 66, "positions_from_the_learned_potential_A": [[0.73, 2.08, 6.66], [1.91, 2.48, 7.52], [2.5, 3.94, 7.79], [2.73, 1.49, 8.48], [1.98, 10.01, 9.01], [0.75, 4.74, 9.54], [3.26, 4.74, 10.23], [-0.54, 10.03, 10.76], [0.19, 1.53, 11.25], [0.05, 4.03, 12.0], [-0.14, 2.51, 12.49], [3.38, 2.24, 12.98], [0.86, 2.24, 13.73], [2.38, 2.51, 14.22], [2.56, 4.03, 14.71], [2.7, 1.53, 15.45], [2.51, 0.0, 15.94], [0.73, 4.75, 16.43], [3.24, 4.75, 17.18], [0.0, -0.0, 17.67], [0.19, 1.53, 18.16], [0.05, 4.03, 18.91], [-0.14, 2.51, 19.4], [3.35, 2.18, 19.76], [0.82, 2.18, 20.64], [2.36, 2.5, 20.99], [2.52, 4.07, 21.3], [2.75, 1.58, 22.25], [2.86, 0.16, 23.0], [0.85, 4.67, 23.24], [3.38, 4.2, 23.72], [0.35, 0.82, 24.6], [0.31, 2.42, 24.41], [0.45, 7.1, 6.66], [1.63, 7.49, 7.52], [2.22, 8.96, 7.79], [2.46, 6.5, 8.48], [2.25, 4.99, 9.01], [0.48, 9.76, 9.54], [2.99, 9.75, 10.23], [-0.26, 5.02, 10.76], [-0.09, 6.55, 11.25], [-0.22, 9.05, 12.0], [-0.41, 7.53, 12.49], [3.1, 7.26, 12.98], [0.59, 7.26, 13.73], [2.1, 7.53, 14.22], [2.29, 9.05, 14.71], [2.43, 6.54, 15.45], [2.24, 5.02, 15.94], [0.45, 9.76, 16.43], [2.96, 9.76, 17.18], [-0.27, 5.02, 17.67], [-0.09, 6.54, 18.16], [-0.22, 9.05, 18.91], [-0.41, 7.53, 19.4], [3.11, 7.39, 19.98], [0.62, 7.25, 20.63], [2.09, 7.52, 21.24], [2.1, 8.99, 21.95], [2.53, 6.45, 22.37], [2.34, 4.87, 22.7], [1.8, 0.21, 24.23], [4.33, 0.06, 23.63], [-0.16, 3.99, 24.3], [-0.15, 4.82, 25.68], [1.18, 2.51, 43.74], [1.44, 0.98, 42.78], [4.88, 1.46, 42.04], [2.43, 1.56, 41.36], [2.55, 3.31, 40.57], [0.35, 0.02, 39.74], [1.47, 2.54, 39.19], [1.43, 0.8, 38.35], [0.01, 1.57, 37.51], [2.52, 1.57, 36.99], [2.55, 3.31, 36.14], [0.34, 0.03, 35.29], [1.46, 2.54, 34.77], [1.43, 0.8, 33.93], [0.01, 1.57, 33.08], [2.52, 1.57, 32.56], [2.55, 3.31, 31.71], [0.36, 0.04, 30.88], [1.47, 2.53, 30.32], [1.42, 0.79, 29.51], [4.92, 1.56, 28.72], [2.31, 1.37, 28.06], [2.58, 3.66, 27.27], [0.03, 0.34, 26.15], [2.58, 0.0, 43.74], [2.28, 8.51, 42.78], [0.69, 8.99, 42.04], [3.28, 9.09, 41.36], [3.94, 0.8, 40.57], [1.2, 7.55, 39.74], [2.87, 0.03, 39.19], [2.28, 8.33, 38.35], [0.85, 9.1, 37.51], [3.36, 9.1, 36.99], [3.94, 0.8, 36.14], [1.19, 7.55, 35.29], [2.86, 0.03, 34.77], [2.28, 8.33, 33.93], [0.85, 9.1, 33.08], [3.36, 9.1, 32.56], [3.94, 0.8, 31.71], [1.22, 7.56, 30.92], [2.33, 10.02, 30.3], [2.26, 8.28, 29.5], [0.79, 9.04, 28.67], [3.28, 9.08, 27.88], [3.88, 1.0, 27.35], [0.7, 7.54, 26.14], [3.42, 7.53, 43.74], [3.68, 6.0, 42.78], [2.09, 6.48, 42.04], [-0.36, 6.58, 41.36], [-0.24, 8.33, 40.57], [2.59, 5.04, 39.74], [3.71, 7.56, 39.19], [3.67, 5.82, 38.35], [2.24, 6.59, 37.51], [-0.27, 6.59, 36.99], [-0.24, 8.33, 36.14], [2.58, 5.05, 35.29], [3.7, 7.55, 34.77], [3.67, 5.82, 33.93], [2.24, 6.59, 33.08], [-0.27, 6.59, 32.56], [-0.24, 8.33, 31.71], [2.58, 5.05, 30.89], [3.78, 7.61, 30.3], [3.62, 5.84, 29.5], [2.22, 6.66, 28.69], [-0.34, 6.48, 28.04], [-0.24, 8.23, 27.45], [2.42, 5.18, 26.39], [-0.21, 5.02, 43.74], [0.05, 3.49, 42.78], [3.48, 3.97, 42.04], [1.04, 4.07, 41.36], [1.15, 5.82, 40.57], [3.99, 2.53, 39.74], [0.08, 5.05, 39.19], [0.04, 3.31, 38.35], [3.64, 4.08, 37.51], [1.13, 4.08, 36.99], [1.16, 5.82, 36.14], [3.98, 2.54, 35.29], [0.07, 5.05, 34.77], [0.04, 3.31, 33.93], [3.64, 4.08, 33.08], [1.13, 4.08, 32.56], [1.16, 5.82, 31.71], [3.98, 2.54, 30.88], [0.07, 5.06, 30.31], [0.06, 3.33, 29.49], [3.57, 4.1, 28.71], [0.97, 3.93, 27.98], [0.81, 5.79, 26.75], [3.52, 2.5, 26.36]], "relaxed_positions_A": [[0.73, 2.08, 6.66], [1.91, 2.48, 7.52], [2.5, 3.94, 7.79], [2.73, 1.49, 8.48], [1.98, 10.01, 9.01], [0.75, 4.74, 9.54], [3.26, 4.74, 10.23], [-0.54, 10.03, 10.76], [0.19, 1.53, 11.25], [0.05, 4.03, 12.0], [-0.14, 2.51, 12.49], [3.38, 2.24, 12.98], [0.86, 2.24, 13.73], [2.38, 2.51, 14.22], [2.56, 4.03, 14.71], [2.7, 1.53, 15.45], [2.51, 0.0, 15.94], [0.73, 4.75, 16.43], [3.24, 4.75, 17.18], [0.0, 0.0, 17.67], [0.19, 1.53, 18.16], [0.05, 4.03, 18.91], [-0.14, 2.51, 19.4], [3.35, 2.18, 19.76], [0.82, 2.19, 20.64], [2.36, 2.51, 20.99], [2.52, 4.08, 21.29], [2.74, 1.59, 22.25], [2.86, 0.17, 22.99], [0.85, 4.67, 23.24], [3.38, 4.2, 23.72], [0.35, 0.82, 24.59], [0.31, 2.43, 24.42], [0.45, 7.1, 6.66], [1.63, 7.49, 7.52], [2.22, 8.96, 7.79], [2.46, 6.5, 8.48], [2.25, 4.99, 9.01], [0.48, 9.76, 9.54], [2.99, 9.75, 10.23], [-0.26, 5.02, 10.76], [-0.09, 6.55, 11.25], [-0.22, 9.05, 12.0], [-0.41, 7.53, 12.49], [3.1, 7.26, 12.98], [0.59, 7.26, 13.73], [2.1, 7.53, 14.22], [2.29, 9.05, 14.71], [2.43, 6.54, 15.45], [2.24, 5.02, 15.94], [0.45, 9.76, 16.43], [2.96, 9.76, 17.18], [-0.27, 5.02, 17.67], [-0.09, 6.54, 18.16], [-0.22, 9.05, 18.91], [-0.41, 7.53, 19.4], [3.12, 7.39, 19.98], [0.62, 7.25, 20.63], [2.09, 7.53, 21.24], [2.1, 8.99, 21.94], [2.53, 6.45, 22.38], [2.34, 4.88, 22.69], [1.81, 0.21, 24.23], [4.34, 0.07, 23.62], [-0.16, 3.99, 24.3], [-0.15, 4.81, 25.68], [1.17, 2.51, 43.71], [1.43, 0.98, 42.76], [4.87, 1.46, 42.01], [2.42, 1.56, 41.33], [2.54, 3.31, 40.55], [0.35, 0.02, 39.72], [1.47, 2.54, 39.16], [1.42, 0.8, 38.33], [-0.0, 1.57, 37.48], [2.51, 1.57, 36.96], [2.54, 3.31, 36.11], [0.34, 0.03, 35.27], [1.46, 2.54, 34.75], [1.42, 0.8, 33.9], [-0.0, 1.57, 33.06], [2.51, 1.57, 32.53], [2.54, 3.31, 31.69], [0.36, 0.04, 30.85], [1.46, 2.53, 30.3], [1.41, 0.79, 29.49], [4.91, 1.56, 28.69], [2.29, 1.35, 28.03], [2.58, 3.67, 27.24], [0.03, 0.34, 26.14], [2.57, 0.0, 43.71], [2.28, 8.51, 42.76], [0.69, 8.99, 42.01], [3.27, 9.08, 41.33], [3.93, 0.8, 40.55], [1.19, 7.55, 39.72], [2.86, 0.03, 39.16], [2.27, 8.33, 38.33], [0.84, 9.1, 37.48], [3.36, 9.1, 36.96], [3.94, 0.8, 36.11], [1.18, 7.55, 35.27], [2.85, 0.03, 34.75], [2.27, 8.33, 33.9], [0.84, 9.1, 33.06], [3.36, 9.1, 32.53], [3.94, 0.8, 31.69], [1.22, 7.56, 30.9], [2.32, 10.02, 30.29], [2.25, 8.28, 29.48], [0.78, 9.04, 28.65], [3.28, 9.08, 27.87], [3.87, 1.0, 27.33], [0.69, 7.55, 26.12], [3.41, 7.53, 43.71], [3.67, 6.0, 42.76], [2.08, 6.48, 42.01], [-0.36, 6.58, 41.33], [-0.25, 8.33, 40.55], [2.58, 5.04, 39.72], [3.7, 7.56, 39.16], [3.66, 5.82, 38.33], [2.24, 6.59, 37.48], [-0.27, 6.59, 36.96], [-0.24, 8.33, 36.11], [2.58, 5.04, 35.27], [3.69, 7.55, 34.75], [3.66, 5.82, 33.9], [2.24, 6.59, 33.06], [-0.27, 6.59, 32.53], [-0.24, 8.33, 31.69], [2.58, 5.05, 30.86], [3.77, 7.6, 30.28], [3.61, 5.84, 29.48], [2.22, 6.66, 28.67], [-0.35, 6.49, 28.02], [-0.25, 8.24, 27.43], [2.41, 5.21, 26.36], [-0.22, 5.02, 43.71], [0.04, 3.49, 42.76], [3.48, 3.97, 42.01], [1.03, 4.07, 41.33], [1.15, 5.82, 40.55], [3.98, 2.53, 39.72], [0.07, 5.05, 39.16], [0.03, 3.31, 38.33], [3.63, 4.08, 37.48], [1.12, 4.08, 36.96], [1.15, 5.82, 36.11], [3.97, 2.54, 35.27], [0.06, 5.04, 34.75], [0.03, 3.31, 33.9], [3.63, 4.08, 33.06], [1.12, 4.08, 32.53], [1.15, 5.82, 31.69], [3.98, 2.55, 30.86], [0.07, 5.05, 30.29], [0.05, 3.33, 29.46], [3.57, 4.1, 28.68], [0.97, 3.93, 27.96], [0.8, 5.81, 26.74], [3.5, 2.5, 26.34]], "largest_force_eV_per_A": 0.133}, "notes_on_the_results": {"warnings": ["The joined cell has rearranged, moving an atom of O in SiO₂ by 1.8 Å, and another search could end elsewhere.", "The crystals have begun to react or mix, and the values include that. These atoms have lost at least half of their shortest bonds to their own crystal, and are bonded to the other: 1 O of GeO₂ (from Ge to Si).", "Alone, the slab of SiO₂ has rearranged, moving an atom of O by 2.7 Å. Its bare levels are that slab's, and the work is measured against it."]}, "run_times": ["structure search with the learned potential PET-MAD and D3 (162 atoms): 387 s on 16 vCPUs (Intel Xeon).", "r²SCAN+rVV10 potentials and edges of a bulk crystal in our DFT code, 2 runs (6 atoms): 4 to 6 s each on 16 vCPUs (AMD EPYC).", "HSE06 band edges of a bulk crystal in our DFT code, 2 runs (6 atoms): 5 to 8 s each on 16 vCPUs (AMD EPYC).", "r²SCAN+rVV10 relaxation of a slab in our DFT code, 3 runs (66 to 162 atoms): 53 to 443 s each on 16 vCPUs (AMD EPYC).", "r²SCAN+rVV10 single point of a slab in our DFT code, 3 runs (66 to 162 atoms): 19 to 88 s each on 16 vCPUs (AMD EPYC)."]}